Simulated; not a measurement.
{"film": "amorphous In–Ga–Zn oxide (In:Ga:Zn = 4:1:1)", "defect": "an oxygen vacancy", "series": "Oxygen vacancies in amorphous In–Ga–Zn oxide (In:Ga:Zn = 4:1:1), from site to site", "method": "Plane-wave PAW DFT in our DFT code, at the one k-point (¼, ¼, ¼) and at the film's own fixed lattice. r²SCAN found the structures, with the middle of a smooth cutoff at 330 eV in the searches and then at 540 eV. HSE06, DD-PBE0 and HISS are single points at those structures, at 510 eV. DD-PBE0 has 1/ε∞ = 0.257 of exact exchange, by the film's calculated ε∞, and HISS is a double range-separated hybrid. An even number of electrons was relaxed without spin, and then tested for a lower magnetic state in r²SCAN, but in the hybrids only at saddles with a narrow gap. \"HSE06, relaxed\" is no single point, but has each structure converged again in HSE06. At each charge DFT relaxed starting structures about the site, and for a full shell that stayed there a learned potential proposed more. The lowest form at the site was taken, which needn't be the lowest in the cell. Where hops were searched, it then settled, step by step, into any lower minimum that it reaches with its electrons kept, either over less than 0.2 eV or, if that minimum is no hop away, by a way no higher than its lowest hop. Values are for the settled form unless they say otherwise. A vacancy lies at that O site of the perfect film which is left over when all O are matched to those by the least movement, so it can move while trapped electrons stay on some of the same metals. An ionised one often settles at another site, and its main level then includes that move. Annealing, which wasn't done, would let an ionised one find lower sites and the glass close up further about it, and so raise its levels. A hop moves an O or H by over 1.5 Å to another site, or changes what an H is bonded to. It keeps any trapped electrons at every minimum and saddle on its way, and in r²SCAN has a barrier back of at least 0.15 eV. Its barrier is r²SCAN's highest saddle over the start, with no zero-point energy or correction for images. Where it has several, those within 0.1 eV of that one were tested too, and some lower ones, as where its prefactor is large. Its rate adds the waiting time over any of them that lengthens the wait by a quarter or more in some method. An untested one may still be the slowest. A rate is along that one way, and counts no time in any minimum but the start. A hop's end may fall further. A single hop may be undone, so these aren't the activation energies of diffusion. Climbing-image nudged elastic bands (NEBs) ran towards the likeliest neighbouring minima. A saddle was sought at each hump, and any that converged was relaxed down both sides, until saddles, or NEBs with no hump, joined the two ends, or a few rounds had run. The lowest hops found are given, with each sort of end in turn. Rates are from harmonic transition-state theory with quantum modes and no thermal expansion, times Skodje and Truhlar's tunnelling factor for a parabolic barrier. A prefactor is one saddle's rate divided by exp(−barrier/kT), so it includes the zero-point energy, which the barrier leaves out. Every method's rate has r²SCAN's prefactor, in which any other mode within 15 cm⁻¹ of zero counts as 15. The modes are the whole cell's, at the lower cutoff. Structures and charges are r²SCAN's. In, Ga and Zn count as bonded to O within 2.65, 2.35 and 2.5 Å, and to H within 2.45, 2.2 and 2.25. A bond to O is broken or made if it passes that by 0.15 Å on both sides. Coordinates are in Å from the O, the vacant site, the H or the middle of two H.", "film's_making": "The film is modelled by 7 cubic, periodic and stoichiometric cells of 174 atoms, with no surface and no hydrogen of their own. A learned potential cooled each from a melt, at 10 K/ps from 1,900 to 700 K, at no pressure. 1 more of this film's cells was dropped for beginning to crystallise. r²SCAN relaxed the cells to zero pressure, though a cube keeps a shear stress of about 1 GPa, and aged them: it put a vacancy (neutral, and +2) or a proton at each O, or a hydride beside each metal atom, relaxed, undid that and relaxed again, and kept any form that was over 0.04 eV lower with no O–O or metal–metal bond. A wider search can still find lower ones. A sputtered or ALD film isn't made so, and its structure may differ.", "known_errors": "At 34 sites r²SCAN's search was repeated with twice the effort and another seed. Of their 50 lowest barriers, 37 stayed within 0.05 eV. The rest moved by a median of 24%, and three several-fold, mostly as the defect began in another form. At the full cutoff and with opposite finite differences, 12 hops' r²SCAN prefactors moved by 0.08 of a decade (root mean square; 20%), but the harmonic approximation itself wasn't tested. Converged again in cells eight times as large, in r²SCAN at the lower cutoff, 61 barriers moved by 0.10 eV (root mean square; 12% of their mean), and most where the defect rearranges the film widely. Nine more had saddles whose filled level lay over r²SCAN's conduction edge or within 0.3 eV of it, and at least four of those ionised. Even with their electrons kept at the defect, the nine fell by 25% on average (17% in HSE06 at those structures), and two by over 75%. At the same structures, 31 r²SCAN barriers differed in VASP by 0.05 eV (root mean square; 6%). Against the RPA at the same structures, 36 barriers of defects with H were on average 12% lower in r²SCAN, and 7 to 8% in HSE06 and DD-PBE0, while HISS's scattered by 12%. For 24 of bare vacancies, the root mean square difference was 5% in HSE06 and DD-PBE0, 10% in r²SCAN and 14% in HISS. ", "lab_check": "We found no measured barrier or rate that is known to be this defect's, so these values are unchecked. Models of films' anneals and transistors' drift that were built on like calculations have missed their tests against measurements.", "cell": {"atoms": "In48 Ga12 Zn12 O102", "side_Å": 13.23, "film's_density_g/cm³": 6.37}, "site": "cell 2, site 171 (In3Ga), an O that was chosen at random, apart from its cell's others", "charges": [{"charge": "+2", "start": {"vacant_O_site_in_the_perfect_film": {"its_metals_(and_how_many_O_each_has)": "Ga at 2.07 Å (5 O), In at 2.18 Å (6 O), In at 2.19 Å (6 O), In at 2.20 Å (6 O)", "Bader_charge_e": -1.31, "electron's_potential_energy_over_the_mean_at_O_eV": 0.27}}, "search": "11 relaxations at neighbouring places, 18 NEBs and 18 saddles", "hops": [{"hop": "the vacancy moves", "saddles_on_the_way": 2, "at_the_highest": "a rearrangement on the way", "film's_change": {"furthest_move": "O by 1.55 Å", "move_over_0.5_Å": "10 O, 2 Ga and 1 In", "bonds_broken": "4 In–O and 2 Ga–O", "bonds_made": "2 In–O, 2 Ga–O and 1 Zn–O"}, "saddle": {"its_unstable_mode_moves_most": "O", "moving_O's_metals": "Ga at 1.86 Å (4 O), In at 2.13 Å (5 O), In at 2.58 Å (5 O)", "atoms_within_3.5_Å_of_the_moving_O_xyz": "O 0.00 0.00 0.00; Ga -0.70 0.74 -1.56; In 1.26 1.02 1.39; Ga -0.94 -1.41 1.87; In 1.99 -1.60 -0.42; O 0.70 -2.39 1.15; O -2.08 -0.35 -2.18; O 2.97 -0.20 0.80; O -0.40 1.90 2.49; O -0.84 2.61 -1.61; O 0.33 0.72 -3.12; O -1.99 -2.41 0.79; O 1.56 2.93 0.73; In -2.36 1.68 1.86", "imaginary_wavenumber_cm⁻¹": 90}, "end": {"metals_about_the_emptied_site": "In2Ga"}, "end_over_the_start_eV": {"r²SCAN": -0.08, "HSE06": -0.17, "DD-PBE0": -0.18, "HISS": -0.3, "HSE06, relaxed": -0.17}, "barrier_eV": {"r²SCAN": 0.3, "HSE06": 0.37, "DD-PBE0": 0.38, "HISS": 0.49, "HSE06, relaxed": 0.38}, "barrier's_range_across_methods": {"eV": 0.19, "percent_of_their_mean": 49}, "zero-point_change_eV": -0.02, "other_saddles_that_slow_it": [{"over_r²SCAN's_highest_eV": {"r²SCAN": -0.05, "HSE06": -0.05, "DD-PBE0": -0.05, "HISS": -0.06}, "imaginary_wavenumber_cm⁻¹": 85, "zero-point_change_eV": -0.02, "prefactor_THz": {"100 °C": 4.1, "250 °C": 3.7, "400 °C": 3.6}}], "rates": {"100 °C": {"prefactor_THz": 4.3, "log10_of_the_rate_per_second": {"r²SCAN": 8.5, "HSE06": 7.5, "DD-PBE0": 7.4, "HISS": 5.9, "HSE06, relaxed": 7.4}, "range_in_decades": 2.5}, "250 °C": {"prefactor_THz": 3.9, "log10_of_the_rate_per_second": {"r²SCAN": 9.6, "HSE06": 8.9, "DD-PBE0": 8.8, "HISS": 7.8, "HSE06, relaxed": 8.8}, "range_in_decades": 1.8}, "400 °C": {"prefactor_THz": 3.8, "log10_of_the_rate_per_second": {"r²SCAN": 10.2, "HSE06": 9.6, "DD-PBE0": 9.6, "HISS": 8.8, "HSE06, relaxed": 9.6}, "range_in_decades": 1.4}}, "notes": ["Its rates count the other saddle given too, while the barrier and the prefactor beside them are those of r²SCAN's highest alone. A height over it is from single points at both saddles, as the search left them, with spin tested only at a narrow gap. Relaxed HSE06 takes HSE06's."]}, {"hop": "the vacancy moves", "saddles_on_the_way": 2, "film's_change": {"furthest_move": "O by 1.96 Å", "move_over_0.5_Å": "3 O and 1 Ga", "bonds_broken": "1 In–O and 1 Ga–O", "bonds_made": "1 In–O and 1 Ga–O"}, "saddle": {"its_unstable_mode_moves_most": "O", "moving_O's_metals": "Ga at 1.79 Å (4 O), In at 2.02 Å (5 O)", "atoms_within_3.5_Å_of_the_moving_O_xyz": "O 0.00 0.00 0.00; Ga 1.79 -0.16 0.00; In -1.31 0.44 1.47; O 2.19 -1.27 -1.38; O 0.07 -0.29 2.95; O -0.70 1.42 -2.54; O 2.40 -0.81 1.65; O 2.69 1.38 -0.45; O -2.52 -0.84 -1.61; O -2.58 1.76 0.27; In -2.02 -2.42 -0.25; Zn -1.65 2.43 -1.27; O -2.85 -0.98 1.12; Ga -1.45 -0.20 -2.92; In 1.58 3.02 0.11; In 0.91 -2.30 2.43; O -0.21 -3.46 -0.20", "imaginary_wavenumber_cm⁻¹": 107}, "end": {"metals_about_the_emptied_site": "In2GaZn"}, "end_over_the_start_eV": {"r²SCAN": 0.43, "HSE06": 0.54, "DD-PBE0": 0.55, "HISS": 0.67, "HSE06, relaxed": 0.53}, "barrier_eV": {"r²SCAN": 0.62, "HSE06": 0.66, "DD-PBE0": 0.66, "HISS": 0.7, "HSE06, relaxed": 0.65}, "barrier's_range_across_methods": {"eV": 0.08, "percent_of_their_mean": 13}, "zero-point_change_eV": 0.0, "rates": {"100 °C": {"prefactor_THz": 5.0, "log10_of_the_rate_per_second": {"r²SCAN": 4.3, "HSE06": 3.8, "DD-PBE0": 3.8, "HISS": 3.2, "HSE06, relaxed": 3.9}, "range_in_decades": 1.1}, "250 °C": {"prefactor_THz": 5.1, "log10_of_the_rate_per_second": {"r²SCAN": 6.7, "HSE06": 6.4, "DD-PBE0": 6.3, "HISS": 6.0, "HSE06, relaxed": 6.5}, "range_in_decades": 0.8}, "400 °C": {"prefactor_THz": 5.2, "log10_of_the_rate_per_second": {"r²SCAN": 8.1, "HSE06": 7.8, "DD-PBE0": 7.8, "HISS": 7.5, "HSE06, relaxed": 7.9}, "range_in_decades": 0.6}}, "notes": ["In HISS there is little or no barrier back, so the end wouldn't last."]}, {"hop": "the vacancy moves", "saddles_on_the_way": 2, "film's_change": {"furthest_move": "O by 2.39 Å", "move_over_0.5_Å": "2 O and 1 Ga", "bonds_broken": "5 In–O and 1 Ga–O", "bonds_made": "3 In–O, 3 Ga–O and 1 Zn–O"}, "saddle": {"its_unstable_mode_moves_most": "O", "moving_O's_metals": "Ga at 1.82 Å (4 O), In at 2.13 Å (5 O), In at 2.53 Å (5 O)", "atoms_within_3.5_Å_of_the_moving_O_xyz": "O 0.00 0.00 0.00; Ga 0.49 -1.61 -0.68; In -0.85 1.74 -0.89; In -0.05 -0.90 2.36; O 0.56 -2.39 1.03; O 1.01 2.55 -0.22; O -2.15 0.34 -1.86; O -0.04 1.12 2.71; In 1.72 1.82 1.74; In 2.62 0.93 -1.36; O -0.63 -2.46 -1.86; O 3.24 0.63 0.58; In -3.27 -0.69 -0.35; O 1.70 -0.03 -3.00; O 2.09 -2.38 -1.41", "imaginary_wavenumber_cm⁻¹": 93}, "end": {"metals_about_the_emptied_site": "In4"}, "end_over_the_start_eV": {"r²SCAN": 0.13, "HSE06": 0.18, "DD-PBE0": 0.18, "HISS": 0.27, "HSE06, relaxed": 0.17}, "barrier_eV": {"r²SCAN": 0.68, "HSE06": 0.82, "DD-PBE0": 0.83, "HISS": 1.05, "HSE06, relaxed": 0.82}, "barrier's_range_across_methods": {"eV": 0.38, "percent_of_their_mean": 45}, "zero-point_change_eV": -0.05, "rates": {"100 °C": {"prefactor_THz": 70.0, "log10_of_the_rate_per_second": {"r²SCAN": 4.7, "HSE06": 2.8, "DD-PBE0": 2.6, "HISS": -0.4, "HSE06, relaxed": 2.8}, "range_in_decades": 5.1}, "250 °C": {"prefactor_THz": 56.0, "log10_of_the_rate_per_second": {"r²SCAN": 7.2, "HSE06": 5.8, "DD-PBE0": 5.7, "HISS": 3.6, "HSE06, relaxed": 5.8}, "range_in_decades": 3.7}, "400 °C": {"prefactor_THz": 51.0, "log10_of_the_rate_per_second": {"r²SCAN": 8.7, "HSE06": 7.6, "DD-PBE0": 7.5, "HISS": 5.8, "HSE06, relaxed": 7.6}, "range_in_decades": 2.8}}}]}], "note_on_the_runs": "A run of rough relaxations has up to four, with the time of all and the steps of the longest.", "run_times": ["rough r²SCAN relaxations of a search, in our DFT code, 3 runs (173 atoms): 150 to 604 s each on 8 vCPUs (AMD EPYC).", "rough r²SCAN bands, with their saddles and descents, in our DFT code, 18 runs (173 atoms): 109 to 1,190 s each on 8 vCPUs (AMD EPYC, Intel Xeon).", "r²SCAN saddle search and single point, in our DFT code, 3 runs (173 atoms): 269 to 355 s each on 8 vCPUs (AMD EPYC).", "single points in HSE06, DD-PBE0, HISS, with the search for lower states, in our DFT code, 6 runs (173 atoms): 38 to 66 s each on one H200.", "HSE06 saddle search and single point, in our DFT code, 3 runs (173 atoms): 31 to 45 s each on one H200.", "r²SCAN relaxation and single point, in our DFT code, 3 runs (173 atoms): 219 to 336 s each on 8 vCPUs (AMD EPYC).", "HSE06 relaxation and single point, in our DFT code, 3 runs (173 atoms): 22 to 28 s each on one H200.", "the whole cell's rough r²SCAN force constants, by finite differences, in our DFT code, 4 runs (173 atoms): 189 to 242 s each on one H200.", "the whole cell's rough r²SCAN force constants, by finite differences, in our DFT code (173 atoms): 214 s on one H100.", "single points in r²SCAN, HSE06, DD-PBE0, HISS, with the search for lower states, in our DFT code, 2 runs (173 atoms): 41 to 42 s each on one H100."]}